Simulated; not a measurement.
{"property": "wetting of a surface by a metal: the energies of its first pseudomorphic layers", "metal": "Pb", "substrate": "monolayer WSe₂", "series": ["Whole layers on monolayer WSe₂, by the metal", "Whole layers of Pb, by the substrate"], "slab": "It's one free-standing layer. Its cell has 3 atoms.", "method": "Plane-wave PAW DFT, with a dipole correction, a 15×15 k-mesh and 0.15 eV of Gaussian smearing, from which the energies are extrapolated to none. r²SCAN+rVV10 (cutoff 450 eV) chose the structures. PBEsol (420 eV) and rev-vdW-DF2 (420 eV) relaxed those again wherever they give a value, with no wider search. Each of these has its own lattice constant. In the DFT code each final energy had a search for lower electronic states with collinear spins, which doesn't try every magnetic order. There is no spin–orbit, zero-point or thermal term, and no vibrations were calculated. The free atom is in each method's lowest state, which needn't be the real atom's.", "search": "Each layer has one atom in the face's smallest cell. It was relaxed from several symmetric places on each of the lowest stacks so far. Each method then relaxed the best again from a shifted start with no symmetry, while the other places may be saddles. Structures in which the metal tears the sheet weren't searched for, and can lie lower. The face's smallest cell allows nothing with a longer period, such as a slightly denser or looser layer, a dislocation, a ripple, or an alloy or antiferromagnetic order within a layer, any of which could lie lower. The clean face is unreconstructed too, which favours wetting where the real one reconstructs.", "definitions": "A layer's energy is the best stack's with it less the best without it, for each atom, over the unstrained bulk metal. If the first is negative, a whole layer is lower than large islands on this bare surface, so the metal wets it in equilibrium. If it's positive, this pseudomorphic layer alone doesn't wet.", "known_errors": "This method missed our own mark against measurements. In r²SCAN+rVV10 the first layer's sign gave the observed growth in 29 of 35 pairs, and wrongly said 'wets' in 1 and 'does not wet' in 5, while guessing that metals alone are wetted gets 29. Most of the latter misses are cobalt's. Real growth needn't be in equilibrium, and no nitride or carbide was among those pairs. On twelve of their own faces, metals' layers, which should be zero, were within 0.04 eV of it (about 1% of their cohesive energies). The smallest cell can hold a layer that isn't stable. ", "doubts": ["Some of these results are doubtful; see the notes after them."], "layers'_energies_over_the_bulk_metal_eV": {"layer 1": {"r²SCAN+rVV10": 0.5, "PBEsol": 0.52, "rev-vdW-DF2": 0.47}, "layer 2": {"r²SCAN+rVV10": -0.13, "PBEsol": -0.1, "rev-vdW-DF2": -0.06}, "layer 3": {"r²SCAN+rVV10": 0.16, "PBEsol": 0.16, "rev-vdW-DF2": 0.14}}, "agreement_on_the_sign": {"layer 1": "all 3 methods agree", "layer 2": "all 3 methods agree", "layer 3": "all 3 methods agree"}, "first_layer's_change_of_the_surface_energy_J_per_m2": {"r²SCAN+rVV10": 0.85, "PBEsol": 0.91, "rev-vdW-DF2": 0.79}, "first_layer's_binding_against_free_atoms_eV": {"r²SCAN+rVV10": 2.6, "PBEsol": 2.82, "rev-vdW-DF2": 2.68}, "free_atom's_unpaired_electrons": {"r²SCAN+rVV10": 2.0, "PBEsol": 2.0, "rev-vdW-DF2": 2.0}, "bulk_metal_cohesive_energy_eV": {"r²SCAN+rVV10": 3.1, "PBEsol": 3.35, "rev-vdW-DF2": 3.15}, "in_r²SCAN+rVV10": {"surface_cell_ang": [[3.299, 0.0], [1.65, 2.857]], "bulk_metal": "fcc, with a = 4.953 Å", "principal_strains_of_the_layers_percent": {"against its own fcc (111)": [-5.8, -5.8]}, "clean_slab": {"highest_filled_and_lowest_empty_level_on_the_mesh_from_the_vacuum_eV": [-5.35, -3.64]}, "with 1 layer": {"neighbours_beneath_from_the_first_layer_up": ["1 Se at 3.53 Å, and straight above Se at a depth of 3.53 Å"], "top_layer's_other_places_over_this_one_eV": {"2 Se at 4.02 Å and 1 Se at 4.04 Å": 0.01}, "bader_charges_from_the_first_layer_up_e": [0.05], "Hirshfeld_moments_from_the_first_layer_up_muB": [0.0], "work_function_eV": 4.22, "atoms_ang": ["Se 1.650 0.938 1.818", "W 0.000 -0.014 3.484", "Se 1.650 0.939 5.154", "Pb 1.650 0.994 8.687"]}, "with 2 layers": {"neighbours_beneath_from_the_first_layer_up": ["2 Se at 3.80 Å and 1 Se at 3.81 Å", "3 Pb at 3.33 Å, and straight above Se at a depth of 6.03 Å"], "bader_charges_from_the_first_layer_up_e": [0.06, -0.01], "Hirshfeld_moments_from_the_first_layer_up_muB": [0.0, 0.0], "work_function_eV": 3.6, "atoms_ang": ["Se 1.650 0.955 1.721", "W 0.000 0.003 3.386", "Se 1.650 0.955 5.057", "Pb 3.299 1.892 8.349", "Pb 6.599 3.796 11.085"]}, "with 3 layers": {"neighbours_beneath_from_the_first_layer_up": ["1 Se at 3.82 Å and 2 Se at 4.04 Å", "2 Pb at 3.44 Å", "2 Pb at 3.46 Å, and straight above Pb at a depth of 6.07 Å"], "bader_charges_from_the_first_layer_up_e": [0.06, -0.02, 0.01], "Hirshfeld_moments_from_the_first_layer_up_muB": [0.0, 0.0, 0.0], "work_function_eV": 4.14, "atoms_ang": ["Se 1.650 0.943 1.487", "W 0.000 -0.010 3.152", "Se 1.650 0.942 4.823", "Pb 3.299 2.198 8.293", "Pb 4.949 2.225 11.316", "Pb 8.248 5.093 14.362"]}}, "notes_on_the_results": {"doubts": ["The program questioned the state or energy of the free atom in PBEsol (fractionally_occupied_shell) and the free atom in rev-vdW-DF2 (fractionally_occupied_shell)."]}, "run_times": ["r²SCAN+rVV10 scan of a sheet's lattice constant in the DFT code (3 atoms): 15 s on 8 vCPUs (AMD EPYC).", "r²SCAN+rVV10 relaxation of a clean slab (3 atoms): 20 s on 16 vCPUs (AMD EPYC).", "r²SCAN+rVV10 relaxation of whole layers, with the search for lower states, in the DFT code, 18 runs (4 to 6 atoms): 41 to 235 s each on 8 vCPUs (AMD EPYC, Intel Xeon).", "r²SCAN+rVV10 relaxation of whole layers from a shifted start, with no symmetry, in the DFT code, 3 runs (4 to 6 atoms): 11 to 88 s each on 8 vCPUs (AMD EPYC, Intel Xeon).", "PBEsol scan of a sheet's lattice constant in the DFT code (3 atoms): 18 s on 8 vCPUs (AMD EPYC).", "PBEsol relaxation of a clean slab (3 atoms): 4 s on 16 vCPUs (AMD EPYC).", "PBEsol relaxation of whole layers, with the search for lower states, in the DFT code, 3 runs (4 to 6 atoms): 24 to 88 s each on 8 vCPUs (AMD EPYC, Intel Xeon).", "PBEsol relaxation of whole layers from a shifted start, with no symmetry, in the DFT code, 3 runs (4 to 6 atoms): 9 to 40 s each on 8 vCPUs (AMD EPYC, Intel Xeon).", "rev-vdW-DF2 scan of a sheet's lattice constant in the DFT code (3 atoms): 22 s on 8 vCPUs (AMD EPYC).", "rev-vdW-DF2 relaxation of a clean slab (3 atoms): 6 s on 16 vCPUs (AMD EPYC).", "rev-vdW-DF2 relaxation of whole layers, with the search for lower states, in the DFT code, 3 runs (4 to 6 atoms): 25 to 177 s each on 8 vCPUs (AMD EPYC, Intel Xeon).", "rev-vdW-DF2 relaxation of whole layers from a shifted start, with no symmetry, in the DFT code, 3 runs (4 to 6 atoms): 15 to 65 s each on 8 vCPUs (AMD EPYC, Intel Xeon).", "r²SCAN+rVV10 single point of a clean slab, with the search for lower states, in the DFT code (3 atoms): 19 s on 16 vCPUs (AMD EPYC).", "r²SCAN+rVV10 states of a free atom in the DFT code (1 atoms): 122 s on 8 vCPUs (AMD EPYC).", "r²SCAN+rVV10 relaxation of a bulk metal in the DFT code (1 atoms): 9 s on 8 vCPUs (AMD EPYC).", "PBEsol single point of a clean slab, with the search for lower states, in the DFT code (3 atoms): 12 s on 16 vCPUs (AMD EPYC).", "PBEsol states of a free atom in the DFT code (1 atoms): 67 s on 8 vCPUs (AMD EPYC).", "PBEsol relaxation of a bulk metal in the DFT code (1 atoms): 6 s on 8 vCPUs (AMD EPYC).", "rev-vdW-DF2 single point of a clean slab, with the search for lower states, in the DFT code (3 atoms): 13 s on 16 vCPUs (AMD EPYC).", "rev-vdW-DF2 states of a free atom in the DFT code (1 atoms): 44 s on 8 vCPUs (AMD EPYC).", "rev-vdW-DF2 relaxation of a bulk metal in the DFT code (1 atoms): 8 s on 8 vCPUs (AMD EPYC)."]}